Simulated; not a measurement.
{"formula": "Na2Ba4Mo2O11", "space_group": "Amm2", "property": "Bader charges", "method": {"name": "r²SCAN, with Bader's analysis of the density", "program": "our DFT code", "known_error": "In our tests on over 100 crystals, our DFT code's and VASP's mean charges of an element differed by 0.01 e in the median, and by about 0.3 e at most, in perchlorates, where our DFT code's match a calculation with all the electrons."}, "notes": ["Sites are numbered by element in the order of the structure's list, and are given only where an element's atoms differ by 0.05 e or more.", "A Bader charge is not an oxidation state: in a salt it's usually smaller, and in an alloy it also counts how the atoms share the space.", "Our own script averages the atoms' charges, and gives any maximum of the density on a bond between two like atoms of a non-metal or metalloid to those atoms.", "The remaining notes are on the crystal's structure and ground state.", "In a wide-gap oxide of Ti, V, Nb, Ta, Mo or W, the gap in r²SCAN is typically 0 to 15% below the measured edge of absorption, by our tests."], "values": {"mean_charges_e": {"Na": 0.87, "Ba": 1.6, "Mo": 2.78, "O": -1.25}, "charges_of_unlike_sites_e": {"Mo1": 2.83, "Mo2": 2.73, "O1": -1.3, "O2": -1.23, "O3": -1.15, "O4": -1.3, "O5": -1.25, "O6": -1.26, "O7": -1.21}, "mean_basin_volumes_Å3": {"Na": 8.2, "Ba": 23.7, "Mo": 9.1, "O": 15.1}}, "structure": {"cell": {"a": 8.526, "b": 8.273, "c": 8.37}, "sites": [["Na", "2a", 0, 0, 0], ["Na", "2b", 0.5, 0, 0.4697], ["Ba", "8f", 0.2226, 0.2462, 0.2555], ["Mo", "2a", 0, 0, 0.5063], ["Mo", "2b", 0.5, 0, 0.9904], ["O", "2a", 0, 0, 0.273], ["O", "2a", 0, 0, 0.7309], ["O", "2b", 0.5, 0, 0.2043], ["O", "4c", 0.2294, 0, 0.5075], ["O", "4c", 0.2777, 0, 0.9747], ["O", "4d", 0, 0.23, 0.498], ["O", "4e", 0.5, 0.2004, 0.8932]], "relaxed_in": "r²SCAN", "starting_structure": "a guess, made by putting other elements into another crystal's structure, and relaxing or resizing it with learned potentials"}, "ground_state": {"method": "r²SCAN", "program": "our DFT code", "energy_above_hull_meV_per_atom": 0, "magnetic_order": "none"}, "run_times": {"this_property": ["Our DFT code, r²SCAN single point with Bader charges (19 atoms, 150 k-points): 51 s on 4 vCPUs (Intel Xeon)."]}}